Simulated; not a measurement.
{"property": "nucleation of a metal on a surface: a small cluster, flat against heaped", "metal": "In", "atoms": 4, "substrate": "bare GaN(10-10)", "series": ["In clusters on bare GaN(10-10), by the number of atoms", "Clusters of 4 atoms on bare GaN(10-10), by the metal", "Clusters of 4 In atoms, by the substrate"], "slab": "The slab was cut from the bulk crystal, with 4 bilayers and a bare, relaxed back. The lowest 2 are held. Its cell has 96 atoms.", "method": "Plane-wave PAW DFT, with a dipole correction, a 2×2 k-mesh and 0.03 eV of Gaussian smearing, from which the energies are extrapolated to none. r²SCAN+rVV10 (cutoff 510 eV) chose the structures. PBEsol (510 eV) and rev-vdW-DF2 (510 eV) relaxed those again wherever they give a value, with no wider search. All are on r²SCAN+rVV10's lattice. HSE06+D3(BJ) (510 eV) gives single points on r²SCAN+rVV10's structures. In the DFT code each final energy had a search for lower electronic states with collinear spins, which doesn't try every magnetic order. There is no spin–orbit, zero-point or thermal term, and no vibrations were calculated. The free atom is in each method's lowest state, which needn't be the real atom's.", "search": "The learned potentials PET-MAD-S v1.6.0 and PET-OMat-S v1.0.0 (with D3) and a third one relaxed 450 random, grown and altered starts, and any that split or came within 4.3 Å of its periodic image was dropped. r²SCAN+rVV10 at 450 eV on a 1×1 k-mesh shifted off Γ began to relax 19 of their low structures, and went on with 8, of which 5 had the full settings. A potential also chose some of the relaxations' steps, but every structure here ends on DFT's own forces (at most 0.06 eV/Å, or 0.08 in the other relaxed methods).", "definitions": "A cluster is heaped if an atom sits on top of others, or stands over 1.2 Å above one and clearly further from the slab, so an upright one counts. Any other is called flat, and can be tilted, puckered or even three-dimensional. Either may be a saddle. One under which a bond of the slab has parted counts apart, as reacted. Reactions, alloying and defects weren't searched for. But for their difference, the energies are of the lower of flat and heaped, and a positive binding is a gain.", "known_errors": "This method missed our own marks against measurements. In r²SCAN+rVV10, dimers' binding on metals had a median error of 47% (0.09 eV; always guessing the measured median gives 34%), too strong in 6 of 14, with the right sign in 10 of 11 changes over 0.1 eV. Lone atoms' binding, nearly all on metals, had a median error of 26% (0.53 eV; always guessing the measured median gives 15%), too strong in 21 of 26, with the right sign in 48 of 62 changes over 0.1 eV. Whether the flat cluster of six is the lower gave the observed wetting in 50 of 59 pairs, and wrongly said 'wets' in 9 and 'does not wet' in 0, while guessing that metals alone are wetted gets 50. No nitride, silica or passivated face was among these. A search of twice the effort from another seed, on 25 random pairs of this sort, ended over 0.1 eV lower for 8 of 129 structures and as much higher for 1 (by at most 1.2 eV, or 11% of that one's binding against free atoms). It found 6 forms that the first hadn't, and missed 3. With a denser mesh (and a metal one layer thicker) or a wider sheet, the binding per atom of 12 clusters of four against free atoms moved by at most 0.09 eV (2%). Heaped less flat moved by at most 0.11 eV (10% of its mean size), but for one case whose new search missed the lowest heap, by 2.0 eV.", "doubts": ["Some of these results are doubtful; see the notes after them."], "energies_eV": {"heaped less flat, for the whole cluster (positive if flat is lower)": {"r²SCAN+rVV10": 1.17, "PBEsol": 1.03, "rev-vdW-DF2": 1.03, "HSE06+D3(BJ)": 1.18}, "binding per atom, against lone adatoms": {"r²SCAN+rVV10": 0.36, "PBEsol": 0.46, "rev-vdW-DF2": 0.31, "HSE06+D3(BJ)": 0.37}, "binding of the last atom, against a lone adatom": {"r²SCAN+rVV10": 0.69, "PBEsol": 0.86, "rev-vdW-DF2": 0.57}, "binding per atom, against free atoms": {"r²SCAN+rVV10": 2.68, "PBEsol": 2.61, "rev-vdW-DF2": 2.46, "HSE06+D3(BJ)": 2.67}, "binding against two clusters, of 2 and 2 atoms": {"r²SCAN+rVV10": 1.1, "PBEsol": 1.05, "rev-vdW-DF2": 0.94, "HSE06+D3(BJ)": 1.2}}, "agreement_on_the_sign": {"heaped less flat, for the whole cluster (positive if flat is lower)": "all 4 methods agree", "binding per atom, against lone adatoms": "all 4 methods agree"}, "structures_in_r²SCAN+rVV10": {"surface_cell_ang": [[10.85, 0.0], [-4.94, 9.09]], "flat": {"shape": "planar", "raised_atoms": 0, "distances_between_neighbours_ang": [2.86, 2.9, 2.95], "each_atom's_nearest_in_the_slab_ang": ["N 2.34", "N 2.32", "N 2.26", "N 2.30"], "heights_over_the_clean_slab's_highest_atom_but_H_ang": [2.01, 1.94, 1.84, 2.22], "largest_move_of_a_slab_atom_but_H_ang": 0.41, "bader_charge_e": 1.4, "atoms'_Hirshfeld_moments_muB": [0.0, 0.0, 0.0, 0.0], "moment_of_the_cell_muB": 0.0, "highest_filled_and_lowest_empty_level_on_the_mesh_from_the_vacuum_eV": [-4.23, -3.5], "binding_within_the_cluster_lifted_off_and_frozen_eV": 4.08, "binding_of_that_frozen_cluster_to_the_slab_eV": 6.63, "distance_to_its_periodic_image_ang": 5.3, "atoms_from_its_middle_ang": ["In 1.20 0.73 0.00", "In 3.64 2.23 -0.06", "In -3.85 -1.81 -0.16", "In -1.00 -1.15 0.22"], "nearest_slab_atoms_ang": ["N -3.66 -3.21 -1.93", "N -0.88 -1.74 -2.00", "N 4.64 1.31 -1.94", "N 1.89 -0.22 -2.02", "Ga -5.30 -0.37 -1.87", "Ga 3.14 4.19 -1.85", "Ga 0.35 2.67 -1.85", "Ga -2.60 -1.94 -2.91", "Ga 2.98 1.14 -2.90", "N -3.54 -0.23 -2.87", "N 2.07 2.85 -2.87", "Ga 0.19 -0.39 -2.91"]}, "heaped": {"shape": "three-dimensional", "raised_atoms": 1, "distances_between_neighbours_ang": [2.95, 3.09, 3.09, 3.39, 3.39], "each_atom's_nearest_in_the_slab_ang": ["N 2.33, Ga 2.64", "N 2.30", "N 2.30", "Ga 4.57"], "heights_over_the_clean_slab's_highest_atom_but_H_ang": [2.15, 1.83, 1.83, 4.03], "largest_move_of_a_slab_atom_but_H_ang": 0.35, "bader_charge_e": 1.07, "atoms'_Hirshfeld_moments_muB": [0.0, 0.0, 0.0, 0.0], "moment_of_the_cell_muB": 0.0, "highest_filled_and_lowest_empty_level_on_the_mesh_from_the_vacuum_eV": [-4.27, -3.38], "binding_within_the_cluster_lifted_off_and_frozen_eV": 4.69, "binding_of_that_frozen_cluster_to_the_slab_eV": 4.85, "distance_to_its_periodic_image_ang": 6.8, "atoms_from_its_middle_ang": ["In 0.69 -1.27 -0.31", "In -2.37 -0.94 -0.63", "In 2.08 1.48 -0.63", "In -0.40 0.73 1.57"], "nearest_slab_atoms_ang": ["N -2.27 -2.38 -2.42", "N 3.24 0.61 -2.42", "N 0.50 -0.92 -2.61", "Ga 1.42 -2.61 -2.46", "Ga 1.71 3.55 -2.37", "Ga -3.90 0.50 -2.37", "Ga -1.19 -1.09 -3.43", "Ga 1.57 0.41 -3.43", "N 0.69 2.13 -3.36", "N -2.16 0.58 -3.36"]}}, "states_in_HSE06+D3(BJ)": {"flat": {"moment_of_the_cell_muB": 0.0, "highest_filled_and_lowest_empty_level_on_the_mesh_from_the_vacuum_eV": [-4.24, -3.2]}, "heaped": {"moment_of_the_cell_muB": 0.0, "highest_filled_and_lowest_empty_level_on_the_mesh_from_the_vacuum_eV": [-4.32, -3.1]}, "clean slab": {"band_edges_from_the_vacuum_on_a_2x2_mesh_through_Gamma_eV": [-6.27, -3.46]}, "D3's_part_of_heaped_less_flat_which_can_jump_with_coordination_eV": 0.17}, "lone_adatom": {"binding_against_the_free_atom_eV": {"r²SCAN+rVV10": 2.32, "PBEsol": 2.14, "rev-vdW-DF2": 2.15, "HSE06+D3(BJ)": 2.3}, "in_r²SCAN+rVV10": {"each_atom's_nearest_in_the_slab_ang": ["N 2.31"], "heights_over_the_clean_slab's_highest_atom_but_H_ang": [2.04], "largest_move_of_a_slab_atom_but_H_ang": 0.35, "bader_charge_e": 0.46, "atoms'_Hirshfeld_moments_muB": [0.4], "moment_of_the_cell_muB": 1.0, "highest_filled_and_lowest_empty_level_on_the_mesh_from_the_vacuum_eV": [-4.47, -3.75]}}, "free_atom's_unpaired_electrons": {"r²SCAN+rVV10": 1.0, "PBEsol": 1.0, "rev-vdW-DF2": 1.0, "HSE06+D3(BJ)": 1.0}, "clean_slab_in_r²SCAN+rVV10": {"band_edges_from_the_vacuum_on_a_2x2_mesh_through_Gamma_eV": [-5.87, -3.91]}, "other_runs": "Those of the lone adatom, the clean slab and the other references are in this pair's record of two atoms, and each smaller cluster's in its own.", "notes_on_the_results": {"doubts": ["The program questioned the state or energy of the lone adatom in HSE06+D3(BJ) (dispersion_reference_change)."]}, "run_times": ["relaxations with a learned potential, and not DFT, 5 runs (100 atoms): 1 to 18 s each on one shared H100.", "search for a cluster's structures on the learned potential PET-MAD-S v1.6.0 (100 atoms): 322 s on 8 vCPUs (Intel Xeon).", "search for a cluster's structures on the learned potential PET-OMat-S v1.0.0 (100 atoms): 533 s on 8 vCPUs (AMD EPYC).", "r²SCAN+rVV10 points of a first look at a cluster, in the DFT code, 9 runs (100 atoms): 105 to 293 s each on 8 vCPUs (AMD EPYC, AMD EPYC 9755, Intel Xeon).", "r²SCAN+rVV10 points of a first look at a cluster (first steps chosen on PET-OMat-S v1.0.0, corrected to them), in the DFT code, 6 runs (100 atoms): 147 to 422 s each on 8 vCPUs (AMD EPYC, AMD EPYC 9755, Intel Xeon).", "r²SCAN+rVV10 points of a first look at a cluster (first steps chosen on PET-MAD-S v1.6.0, corrected to them), in the DFT code, 4 runs (100 atoms): 122 to 489 s each on 8 vCPUs (AMD EPYC, AMD EPYC 9755, Intel Xeon).", "r²SCAN+rVV10 points that relax a cluster (first steps chosen on PET-MAD-S v1.6.0, corrected to them), in the DFT code, 2 runs (100 atoms): 56 to 72 s each on 8 vCPUs (AMD EPYC, Intel Xeon).", "r²SCAN+rVV10 points that relax a cluster, with the search for lower states (first steps chosen on PET-MAD-S v1.6.0, corrected to them), in the DFT code, 2 runs (100 atoms): 445 to 450 s each on 16 vCPUs (Intel Xeon).", "r²SCAN+rVV10 points that relax a cluster, with the search for lower states, in the DFT code, 3 runs (100 atoms): 373 to 996 s each on 16 vCPUs (AMD EPYC 9755, Intel Xeon).", "r²SCAN+rVV10 points that relax a cluster (first steps chosen on PET-OMat-S v1.0.0, corrected to them), in the DFT code, 2 runs (100 atoms): 232 to 578 s each on 8 vCPUs (Intel Xeon).", "r²SCAN+rVV10 points that relax a cluster, in the DFT code, 3 runs (100 atoms): 40 to 1,430 s each on 8 vCPUs (Intel Xeon).", "PBEsol points that relax a cluster, with the search for lower states (first steps chosen on PET-MAD-S v1.6.0, corrected to them), in the DFT code (100 atoms): 148 s on 16 vCPUs (AMD EPYC).", "rev-vdW-DF2 points that relax a cluster, with the search for lower states (first steps chosen on PET-MAD-S v1.6.0, corrected to them), in the DFT code (100 atoms): 311 s on 16 vCPUs (Intel Xeon).", "HSE06+D3(BJ) single point of a cluster on its slab, with the search for lower states, in the DFT code, 2 runs (100 atoms): 1,117 to 2,264 s each on 32 vCPUs (AMD EPYC, Intel Xeon).", "r²SCAN+rVV10 single points of a cluster lifted off its slab, with the search for lower states, in the DFT code, 2 runs (4 atoms): 127 to 247 s each on 8 vCPUs (Intel Xeon).", "PBEsol points that relax a cluster, with the search for lower states, in the DFT code (100 atoms): 159 s on 16 vCPUs (AMD EPYC).", "rev-vdW-DF2 points that relax a cluster, with the search for lower states, in the DFT code (100 atoms): 278 s on 16 vCPUs (AMD EPYC)."]}